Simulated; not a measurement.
{"formula": "CsIn5Te8", "space_group": "C2/m", "property": "Bader charges", "method": {"name": "r²SCAN+rVV10, with Bader's analysis of the density", "program": "our DFT code", "known_error": "In our tests on over 100 crystals, our DFT code's and VASP's mean charges of an element differed by 0.01 e in the median, and by about 0.3 e at most, in perchlorates, where our DFT code's match a calculation with all the electrons."}, "notes": ["Sites are numbered by element in the order of the structure's list, and are given only where an element's atoms differ by 0.05 e or more.", "A Bader charge is not an oxidation state: in a salt it's usually smaller, and in an alloy it also counts how the atoms share the space.", "Our own script averages the atoms' charges, and gives any maximum of the density on a bond between two like atoms of a non-metal or metalloid to those atoms.", "The values leave out spin–orbit coupling.", "The remaining notes are on the crystal's structure and ground state.", "Without spin–orbit coupling, a narrow gap in r²SCAN+rVV10 of a compound of Sb, Te, Hg or Tl can be too wide as well as too narrow."], "values": {"mean_charges_e": {"Cs": 0.79, "In": 0.88, "Te": -0.65}, "charges_of_unlike_sites_e": {"In1": 0.93, "In2": 0.84, "In3": 0.9, "Te1": -0.63, "Te2": -0.55, "Te3": -0.67, "Te4": -0.73}, "mean_basin_volumes_Å3": {"Cs": 39.9, "In": 21.3, "Te": 42.6}}, "structure": {"cell": {"a": 21.677, "b": 4.291, "c": 10.573, "beta": 97.52}, "sites": [["Cs", "2a", 0, 0, 0], ["In", "2d", 0, 0.5, 0.5], ["In", "4i", 0.1372, 0, 0.3987], ["In", "4i", 0.2284, 0, 0.8436], ["Te", "4i", 0.0837, 0, 0.6254], ["Te", "4i", 0.2585, 0, 0.3456], ["Te", "4i", 0.3376, 0, 0.0303], ["Te", "4i", 0.4309, 0, 0.7257]], "relaxed_in": "r²SCAN+rVV10", "starting_structure": "a guess, made by putting other elements into another crystal's structure, and relaxing or resizing it with learned potentials"}, "ground_state": {"method": "r²SCAN+rVV10", "program": "our DFT code", "energy_above_hull_meV_per_atom": 26, "magnetic_order": "none"}, "run_times": {"this_property": ["Our DFT code, r²SCAN+rVV10 single point with Bader charges (14 atoms, 96 k-points): 31 s on 16 vCPUs (Intel Xeon)."]}}